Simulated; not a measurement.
{"material": "amorphous La₅₆Si₂₄Al₂₀ oxide", "family": "silicate, aluminate and oxynitride glasses", "design": {"Al": 20, "Mg": 0, "Sr": 0, "La": 56, "Y": 0, "Sc": 0, "Ta": 0, "Ti": 0, "nitrogen": 0}, "nominal_atomic_percent": {"La": 21.37, "Si": 9.16, "Al": 7.63, "O": 61.83}, "method": "One small cell of this glass, which a learned potential quenched from the melt. r²SCAN in the DFT code relaxed the atoms without spin, in a cell whose volume the potential had set, and HSE06 was run on the result. A gap lies between a cell's highest filled and lowest empty levels at Γ, so tail and defect states count. The formation energy is from the elements' crystals and O₂ and N₂ molecules, with no correction. The quench is many orders of magnitude faster than any real melt's, and the glass has no hydrogen or pores, so a deposited film may be denser or lighter. This composition may crystallise or unmix when it is really melted.", "check_against_measurements": "None of these values has been checked against measurements.", "atoms_in_the_cell": {"Al": 6, "La": 18, "O": 50, "Si": 7}, "shows_crystalline_order": false, "formation_energy_ev_per_atom": -3.447, "r2scan_gap_ev": 4.352, "hse06_gap_ev": 5.376, "relaxation": {"converged": true, "steps": 9, "energy_change_ev": -0.097, "largest_force_left_ev_per_angstrom": 0.05}, "structure_from_the_learned_potential": {"cubic_cell_side_angstrom": 10.693, "positions_angstrom": {"Al": [[1.724, 3.817, 3.773], [1.166, 4.91, 10.013], [6.589, 2.474, 10.029], [4.752, 10.618, 9.269], [3.132, 1.259, 4.424], [10.059, 2.846, 5.9]], "La": [[1.997, 4.611, 7.018], [1.28, 1.229, 8.67], [10.476, 8.255, 8.171], [5.821, 3.607, 5.495], [8.2, 0.592, 7.945], [4.111, 9.347, 2.38], [7.088, 8.896, 0.251], [6.739, 7.692, 7.258], [2.888, 2.246, 0.882], [9.764, 6.629, 1.216], [0.368, 9.948, 1.297], [2.921, 7.737, 9.982], [6.305, 5.181, 1.562], [8.122, 9.825, 3.709], [8.829, 4.583, 8.344], [9.021, 5.642, 4.696], [2.896, 8.874, 6.132], [9.729, 2.868, 1.278]], "O": [[6.238, 0.828, 9.563], [1.86, 5.739, 0.735], [0.078, 6.807, 3.513], [2.403, 9.2, 0.975], [5.049, 7.686, 5.361], [0.638, 1.325, 0.291], [8.243, 2.585, 9.468], [10.178, 10.594, 8.676], [6.257, 0.067, 2.127], [4.865, 9.215, 10.335], [8.488, 3.635, 5.921], [2.0, 3.47, 9.55], [5.719, 3.989, 9.657], [1.807, 0.528, 5.369], [8.369, 1.389, 2.577], [0.245, 9.278, 6.01], [0.4, 3.94, 4.938], [4.883, 10.026, 7.545], [4.253, 4.202, 7.345], [4.757, 6.452, 8.78], [7.637, 7.586, 4.915], [6.06, 2.351, 3.619], [6.036, 1.65, 6.758], [2.393, 8.244, 3.779], [2.113, 9.018, 8.219], [9.915, 1.092, 5.777], [4.107, 6.82, 1.548], [3.394, 0.935, 9.621], [7.539, 6.606, 0.261], [6.953, 10.071, 5.931], [3.949, 4.25, 1.693], [6.605, 5.181, 7.463], [10.161, 4.709, 10.412], [0.119, 8.084, 10.482], [2.369, 5.556, 3.336], [1.755, 6.581, 5.675], [1.137, 3.236, 2.27], [8.646, 4.824, 2.429], [10.496, 10.396, 3.65], [8.896, 8.875, 1.775], [6.227, 5.611, 4.005], [6.181, 8.079, 2.87], [9.027, 6.563, 7.141], [6.563, 2.636, 1.087], [1.317, 6.045, 8.674], [7.838, 9.039, 8.699], [0.044, 3.153, 7.496], [3.031, 3.014, 4.67], [4.412, 0.203, 5.129], [3.088, 0.816, 2.749]], "Si": [[1.583, 6.897, 4.093], [0.276, 10.644, 5.17], [3.103, 5.604, 1.792], [5.574, 0.181, 6.284], [5.257, 4.96, 8.398], [6.751, 1.61, 2.376], [6.155, 7.235, 4.255]]}}, "structure_relaxed_by_dft": {"cubic_cell_side_angstrom": 10.693, "positions_angstrom": {"Al": [[1.717, 3.818, 3.785], [1.158, 4.887, 10.028], [6.573, 2.436, 10.005], [4.75, 10.592, 9.266], [3.136, 1.263, 4.409], [10.057, 2.867, 5.909]], "La": [[2.014, 4.625, 7.051], [1.289, 1.239, 8.667], [10.464, 8.265, 8.179], [5.865, 3.6, 5.508], [8.223, 0.586, 7.937], [4.12, 9.323, 2.397], [7.091, 8.889, 0.224], [6.759, 7.671, 7.232], [2.897, 2.233, 0.88], [9.769, 6.635, 1.218], [0.403, 9.957, 1.282], [2.885, 7.717, 9.994], [6.308, 5.165, 1.577], [8.142, 9.83, 3.692], [8.84, 4.598, 8.376], [9.025, 5.66, 4.714], [2.902, 8.911, 6.127], [9.737, 2.865, 1.311]], "O": [[6.263, 0.766, 9.582], [1.865, 5.74, 0.734], [0.065, 6.83, 3.538], [2.455, 9.253, 0.949], [5.05, 7.723, 5.286], [0.663, 1.366, 0.288], [8.221, 2.572, 9.43], [10.185, 10.609, 8.745], [6.248, 0.08, 2.145], [4.877, 9.157, 10.284], [8.488, 3.661, 5.952], [2.035, 3.486, 9.539], [5.674, 3.932, 9.646], [1.814, 0.522, 5.375], [8.358, 1.421, 2.624], [0.192, 9.31, 6.012], [0.381, 3.96, 4.932], [4.878, 10.035, 7.531], [4.263, 4.142, 7.313], [4.641, 6.358, 8.795], [7.641, 7.598, 4.896], [6.029, 2.397, 3.587], [6.042, 1.659, 6.773], [2.366, 8.267, 3.78], [2.118, 8.998, 8.191], [9.93, 1.119, 5.776], [4.083, 6.826, 1.587], [3.407, 0.922, 9.631], [7.558, 6.59, 0.245], [6.954, 10.092, 5.932], [3.93, 4.241, 1.72], [6.591, 5.178, 7.503], [10.16, 4.688, 10.456], [0.191, 8.065, 10.474], [2.343, 5.561, 3.357], [1.744, 6.623, 5.701], [1.134, 3.252, 2.278], [8.628, 4.849, 2.427], [10.516, 10.434, 3.629], [8.907, 8.904, 1.743], [6.237, 5.612, 4.026], [6.231, 8.036, 2.803], [8.992, 6.557, 7.138], [6.594, 2.62, 1.067], [1.222, 6.013, 8.672], [7.892, 9.012, 8.659], [0.063, 3.163, 7.498], [3.009, 3.007, 4.682], [4.428, 0.228, 5.123], [3.079, 0.783, 2.748]], "Si": [[1.57, 6.916, 4.115], [0.273, 10.667, 5.158], [3.086, 5.597, 1.812], [5.579, 0.197, 6.288], [5.226, 4.909, 8.395], [6.75, 1.621, 2.38], [6.17, 7.242, 4.214]]}}, "run_times": ["a learned potential's quench at 7 K/ps in LAMMPS, 4 melts to a run, 4 runs (398 to 401 atoms): 2,272 to 3,198 s each on 4 vCPUs (AMD EPYC).", "a learned potential's quench of 6 small cells in LAMMPS (81 atoms): 152 s on 4 vCPUs (AMD EPYC).", "r²SCAN relaxation, 6 runs (76 to 84 atoms): 49 to 110 s each on 16 vCPUs (AMD EPYC, Intel Xeon).", "r²SCAN single point, 6 runs (76 to 84 atoms): 10 to 46 s each on 16 vCPUs (Intel Xeon).", "HSE06 single point, 6 runs (76 to 84 atoms): 23 to 57 s each on 16 vCPUs (Intel Xeon)."]}